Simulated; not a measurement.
{"series": "Adsorption of the chlorosilanes on 4H-SiC(000-1), with one H on each top C atom, beyond DFT", "what_changes": "the number of Cl", "about": "These values are gathered from the members' own records, and the series may have further members that aren't given here. A pair of members is compared in the methods that have both. The methods disagree on it if two put it in opposite orders, each by more than any stated margin, and it's otherwise too close to tell if one is within that margin. Signs are counted likewise. A percentage is null where the mean size is within the margin. Agreement between methods doesn't show that they're right.", "quantities": [{"quantity": "adsorption energy, in eV", "methods_and_checks": ["Plane-wave PAW DFT, with one adsorbate in a periodic slab's cell. A learned potential proposed the poses, r²SCAN+rVV10 relaxed the best, and the other functionals took its lowest structure, which they relaxed again on metals and left as it was elsewhere, so another form may be lower in them. Each value is for the lowest structure found in which the adsorbate stays whole, counted from the clean slab and the free adsorbate, and is negative for binding. A member that reacted in every start, or in effect in its lowest structure, is missing. Reactions weren't searched for and no barrier was calculated, so a member with no remark on a lower product may be only metastable too. Members can also differ in their cell, as each one's coverage shows, and unlike surfaces in their slab's thickness and in how fully they're ended. The methods beyond DFT are single points on r²SCAN+rVV10's structures. The RPA takes the whole slab and PBEsol's orbitals, and rSE adds renormalised single excitations. A CCSD(T)-corrected value is RPA+rSE's on the slab, or failing that r²SCAN+rVV10's, plus CCSD(T)'s difference from it on a capped cluster."], "members": [{"member": "SiH4", "note": "1.0 per nm²; no bond to the surface; in r²SCAN+rVV10 its class is unchecked against measurements; in CCSD(T) its class is unchecked against measurements", "CCSD(T)-corrected": -0.15, "RPA+rSE": -0.15, "RPA": -0.12, "r²SCAN+rVV10": -0.16, "rev-vdW-DF2": -0.17, "RPBE-D3": -0.2, "HSE06-D3": -0.25, "ωB97M-V": -0.21}, {"member": "SiCl4", "note": "1.0 per nm²; no bond to the surface; in r²SCAN+rVV10 its class is unchecked against measurements; in CCSD(T) its class is unchecked against measurements; a value beyond DFT has a doubt", "CCSD(T)-corrected": -0.31, "RPA+rSE": -0.32, "RPA": -0.26, "r²SCAN+rVV10": -0.34, "rev-vdW-DF2": -0.33, "RPBE-D3": -0.4, "HSE06-D3": -0.51, "ωB97M-V": -0.42}], "agreement": {"margin": 0.05, "all methods": {"on_each_member's_sign": {"agree": 2, "disagree": 0}, "on_each_pair's_order": {"agree": 1, "disagree": 0}}, "RPA+rSE against CCSD(T)-corrected": {"on_each_member's_sign": {"agree": 2, "disagree": 0}, "on_each_pair's_order": {"agree": 1, "disagree": 0}, "mean_difference": -0.005, "mean_absolute_difference_as_percent_of_the_mean_size": 2.2, "mean_absolute_difference_in_changes_between_members_as_percent_of_their_mean_size": 6.3}, "RPA against CCSD(T)-corrected": {"on_each_member's_sign": {"agree": 2, "disagree": 0}, "on_each_pair's_order": {"agree": 1, "disagree": 0}, "mean_difference": 0.04, "mean_absolute_difference_as_percent_of_the_mean_size": 17.4, "mean_absolute_difference_in_changes_between_members_as_percent_of_their_mean_size": 12.5}, "r²SCAN+rVV10 against CCSD(T)-corrected": {"on_each_member's_sign": {"agree": 2, "disagree": 0}, "on_each_pair's_order": {"agree": 1, "disagree": 0}, "mean_difference": -0.02, "mean_absolute_difference_as_percent_of_the_mean_size": 8.7, "mean_absolute_difference_in_changes_between_members_as_percent_of_their_mean_size": 12.5}, "rev-vdW-DF2 against CCSD(T)-corrected": {"on_each_member's_sign": {"agree": 2, "disagree": 0}, "on_each_pair's_order": {"agree": 1, "disagree": 0}, "mean_difference": -0.02, "mean_absolute_difference_as_percent_of_the_mean_size": 8.7, "mean_absolute_difference_in_changes_between_members_as_percent_of_their_mean_size": 0.0}, "RPBE-D3 against CCSD(T)-corrected": {"on_each_member's_sign": {"agree": 2, "disagree": 0}, "on_each_pair's_order": {"agree": 1, "disagree": 0}, "mean_difference": -0.07, "mean_absolute_difference_as_percent_of_the_mean_size": 30.4, "mean_absolute_difference_in_changes_between_members_as_percent_of_their_mean_size": 25.0}, "HSE06-D3 against CCSD(T)-corrected": {"on_each_member's_sign": {"agree": 2, "disagree": 0}, "on_each_pair's_order": {"agree": 1, "disagree": 0}, "mean_difference": -0.15, "mean_absolute_difference_as_percent_of_the_mean_size": 65.2, "mean_absolute_difference_in_changes_between_members_as_percent_of_their_mean_size": 62.5}, "ωB97M-V against CCSD(T)-corrected": {"on_each_member's_sign": {"agree": 2, "disagree": 0}, "on_each_pair's_order": {"agree": 1, "disagree": 0}, "mean_difference": -0.085, "mean_absolute_difference_as_percent_of_the_mean_size": 37.0, "mean_absolute_difference_in_changes_between_members_as_percent_of_their_mean_size": 31.2}}}]}